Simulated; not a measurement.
{"formula": "Ba3Al2Te6", "space_group": "C2/c", "property": "band gap", "method": {"name": "HSE06, without phonons or spin–orbit coupling, but for the values that name the coupling", "program": "dft", "known_error": "In our tests on 150 semiconductors to which it gave 1 to 4 eV, HSE06 missed the measured gap by 0.3 eV on average, and was up to about 1 eV too narrow in ionic ones."}, "notes": ["The change that spin–orbit coupling makes to the gap is from HSE06 made self-consistent with it.", "HSE06's band edges weren't searched for again with the coupling, so its gap with that may really be narrower.", "In our tests on 16 gaps under 4 eV, HSE06 with the coupling was 0.2 eV narrower than measured on average, and it can be 1 eV narrower in an ionic crystal."], "caution": "The crystal's structure or ground state is in some doubt; see the notes after the results.", "values": {"band_gap_eV": 2.49, "gap_type": "direct", "valence_top_at": "Γ", "conduction_bottom_at": "Γ", "least_direct_gap_eV": 2.49, "band_gap_with_spin_orbit_eV": 2.31, "least_direct_gap_with_spin_orbit_eV": 2.31}, "structure": {"cell": {"a": 10.109, "b": 15.879, "c": 10.106, "beta": 91.18}, "sites": [["Ba", "4e", 0, 0.0353, 0.25], ["Ba", "8f", 0.0896, 0.3598, 0.0144], ["Al", "8f", 0.1842, 0.1614, 0.5623], ["Te", "8f", 0.0683, 0.1392, 0.9581], ["Te", "8f", 0.1774, 0.4575, 0.3288], ["Te", "8f", 0.2189, 0.3091, 0.6768]], "relaxed_in": "r²SCAN+rVV10", "starting_structure": "a guess, made by putting other elements into a known structure and scaling its cell"}, "ground_state": {"method": "r²SCAN+rVV10", "program": "dft", "energy_above_hull_meV_per_atom": 28, "band_gap_eV": 2.13, "band_gap_with_spin_orbit_eV": 1.97, "magnetic_order": "none"}, "notes_on_the_results": {"notes": ["The remaining notes are on the crystal's structure and ground state.", "The ground state's band edges weren't searched for again with spin–orbit coupling, so its gap with that may be too wide."]}, "run_times": {"this_property": ["HSE06 single point with band energies (22 atoms, 12 k-points, bands at 3 k-points): 26 s on 32 vCPUs (AMD EPYC).", "HSE06 single point (22 atoms, 8 k-points): 15 s on 32 vCPUs (AMD EPYC).", "HSE06+SOC single point (22 atoms, 8 k-points): 88 s on 32 vCPUs (AMD EPYC).", "Together these used 69 vCPU-minutes."]}}